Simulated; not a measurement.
{"formula": "Sr3NF3", "space_group": "Pm-3m", "property": "orbital make-up of the electronic states", "method": {"name": "r²SCAN, with Löwdin's projections of the states", "program": "our DFT code", "known_error": "In our tests on 61 crystals, our DFT code and VASP agreed within 0.05 eV on a centre and 1 point on a share nine times in ten, but another choice of orbitals often changes a share by 10 to 60% of itself, and typically moves a centre by 0.1 eV, or by 0.3 for an early metal's d and 0.7 for a metal's p."}, "notes": ["Our DFT code projects the states on free atoms' orbitals, made orthogonal by Löwdin's method, and our own script averages over energy, so counts and shares are approximate.", "A shell's centre is the mean energy of the middle 80% of its filled states, over all its element's atoms, and its marks are the means around their 10% and 90% points. Its count includes its share of the bonds, so a formally empty shell has one too.", "What a shell has below the lowest energy that is counted, as in the 2s bands of N, O and F, is left out, so its count can be short.", "Energies are from the valence-band top, and states are counted down to −12 eV. A shell may have gaps between its marks, so its centre is a mean and needn't be a level. Weight in a distant band can pull a mark far out, and the centre too.", "The shares of the highest filled and the lowest empty state are means over any states that are degenerate with them. Those within 0.3 eV can differ, since a flatter band nearby can outweigh that state.", "The empty d shell of Sr is projected on for the shares, and not for the counts.", "The d shell of Sr is wide enough to take in part of the neighbours' states, so its weight in the filled states can be too high.", "The remaining notes are on the crystal's structure and ground state.", "The gap in r²SCAN is typically 20 to 30% too narrow, by our tests."], "caution": "Some of these results are doubtful; see the notes after them.", "structure": {"cell": {"a": 5.144}, "sites": [["Sr", "3c", 0, 0.5, 0.5], ["N", "1b", 0.5, 0.5, 0.5], ["F", "3d", 0.5, 0, 0]], "relaxed_in": "r²SCAN", "starting_structure": "a guess, made by putting other elements into another crystal's structure, and relaxing or resizing it with learned potentials"}, "values": {"filled_shells": {"N 2p": {"electrons_per_atom": 4.9, "centre_eV": -1.1, "lower_mark_eV": -1.8, "upper_mark_eV": -0.4}, "F 2p": {"electrons_per_atom": 5.8, "centre_eV": -6.2, "lower_mark_eV": -6.6, "upper_mark_eV": -5.8}}, "shares_within_0.3_eV_of_the_valence_band_top_percent": {"N 2p": 84, "Sr 4d": 9, "the rest": 7}, "shares_within_0.3_eV_of_the_conduction_band_bottom_percent": {"Sr 4d": 12, "N 2p": 2, "F 2p": 1, "the rest": 86}, "shares_of_the_highest_filled_state_percent": {"N 2p": 93, "the rest": 7}, "shares_of_the_lowest_empty_state_percent": {"Sr 4d": 10, "the rest": 90}}, "ground_state": {"method": "r²SCAN", "program": "our DFT code", "energy_above_hull_meV_per_atom": 86, "magnetic_order": "none"}, "notes_on_the_results": {"notes": ["The rest of the states lies in shells that aren't named, such as most elements' outer s, or in no orbital, as between the atoms. At the conduction-band bottom it is so large that the named shells are a poor description. Most metals' empty p shells aren't projected on, so their neighbours' counts and shares take in part of that weight."]}, "run_times": {"this_property": ["Our DFT code, r²SCAN single point with density of states, 2 runs (7 atoms, 5×5×5 k-mesh, 11×11×11 k-mesh for the density of states): 10 to 11 s each on 4 vCPUs (AMD EPYC).", "Of these, the runs added for the analysis of the shells (methods run: r²SCAN) used 40 vCPU-seconds.", "Of these, the runs added for the analysis of the band edges (methods run: r²SCAN) used 44 vCPU-seconds.", "A calculation may also rest on runs that weren't added for it."]}}